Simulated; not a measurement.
{"property": "how strain changes a point defect's energies", "host": "zinc-blende GaP", "formula": "GaP", "defect": "Pd on a site of Ga", "symbol": "Pd_Ga", "method": "Plane-wave PAW DFT, in a supercell of 256 sites with one k-point away from Γ, Gaussian smearing of 0.01 eV and no symmetry, at 0 K and without vibrations, dispersion or spin–orbit coupling. Each charge starts from its own lowest site, structure and spin, which a search of many sites, rebonded shapes and random moves had found in r²SCAN and HSE06, without strain. Other low shapes or spins were tried again here, and any that came lower was taken. HSE06 relaxed the atoms to 0.005 eV/Å without strain, and to 0.01 at each strain of the series. DD-r²SCAN and r²SCAN each moved the atoms again, without strain. Each method has its own lattice and elastic constants, and its cutoff's middle is 390 eV in HSE06, 450 eV in DD-r²SCAN and 450 eV in r²SCAN. DD-r²SCAN is a dielectric-dependent global hybrid on r²SCAN, whose 10.7% of exact exchange is the inverse of r²SCAN's optical permittivity. G₀W₀ gives only the slope of the host's gap, on r²SCAN's orbitals and lattice and among 6×6×6 k-points. Each relaxed cell was searched for lower electronic states, with an open shell's net spin held. A strained one starts from the unstrained structure and magnetic order, so another form may come lower under strain. Dipoles come from the stress less the perfect supercell's, averaged over the defect's own symmetry. Charged formation energies have Kumagai and Oba's correction, with r²SCAN's static permittivity and its slope in the strain. Their dipoles take the band edge's own slope, in place of the program's estimated offset.", "known_error": "Against measurements, and as a share of their mean size, HSE06 missed the volumes of 12 dopants in Si, Ge, GaAs and diamond by 20% on average, the pressure shifts of 16 levels in Si, Ge, GaAs and InP by 19%, and the traceless dipoles of 6 defects in Si and diamond by 26%, with every clear sign right. Most of those levels' shifts are largely the band's own. No other host was checked, and so no oxide or nitride.", "definitions": "Strain and stress are positive in tension. The conventional cell's a lies along x and its b in the plane of x and y, and tensors are listed as xx, yy, zz, yz, xz and xy. The elastic dipole is minus the formation energy's slope in the strain, with the atoms' chemical potentials fixed. The relaxation volume is that energy's slope in the pressure, where 1 Å³ is 6.24 meV/GPa. It's the crystal's change of volume at a fixed number of sites. An atom's listed neighbours are only its nearest, and may leave out bonds that are over about a tenth longer. A charged defect's values depend on where its electrons go, and have the Fermi level tied to the valence band's top unless they name the conduction band. Where a strain splits either edge, dipoles and slopes take its mean, while the series takes the highest valence state and the lowest conduction one. Under biaxial strain the crystal is a film on the named plane with a free face, and under uniaxial stress a bar along the named direction with free sides, both by linear elasticity. Slopes are for the printed orientation under each equivalent plane or direction. The series takes at each sign the one that lowers the energy most, as if the defect could turn. Each charge is oriented and turned by itself, so the difference of two charges' printed slopes needn't be a level's.", "notes": ["At the charge 0: Another spin lay close in the search, so the spin is uncertain.", "At the charge -1: Another spin lay close in the search, so the spin is uncertain.", "By the search it can also take the charge -3 and +1, at which it wasn't strained.", "At a biaxial strain of +1% in HSE06, the charge -2 may have changed its form, as an atom moved 0.16 Å and its energy is 38 meV lower than the stresses account for."], "host_crystal": {"space_group": "F-43m", "a_b_c_Å": {"HSE06": [5.465, 5.465, 5.465], "DD-r²SCAN": [5.444, 5.444, 5.444], "r²SCAN": [5.452, 5.452, 5.452]}, "volume_per_atom_Å3": {"HSE06": 20.4, "DD-r²SCAN": 20.17, "r²SCAN": 20.26}, "bulk_modulus_GPa": {"HSE06": 88, "DD-r²SCAN": 91, "r²SCAN": 88}, "elastic_constants_in_HSE06_GPa": {"C11": 142, "C12": 61, "C44": 72}, "band_gap_eV": {"HSE06": 2.27, "DD-r²SCAN": 2.35, "r²SCAN": 1.85}, "gap_under_pressure_meV_per_GPa": {"HSE06": -20.1, "DD-r²SCAN": -17.8, "r²SCAN": -19.1, "G₀W₀": -13.3}, "dipole_to_add_per_unit_charge_for_the_conduction_band_in_HSE06_eV": [-1.8, -1.8, -1.8, 0.0, 0.0, 0.0]}, "states": [{"charge": 0, "net_spin_μB": 3, "structure_in_HSE06": {"point_group_within_0.04_Å": "-43m", "in_words": "One Pd has 4 P at 2.36 to 2.37 Å, and lies on a site of Ga, which in the perfect crystal has 4 neighbours at a mean 2.37 Å. The largest moments, in μB, are 0.91 on Pd, 0.29 on P, 0.29 on P and 0.29 on P.", "nearest_atoms_Å": ["Pd 0.00 0.00 0.00", "P -1.36 -1.36 -1.36", "P 1.37 1.36 -1.36", "P 1.37 -1.36 1.36", "P -1.36 1.36 1.36"]}, "Bader_charges_and_volumes_in_HSE06": "Pd -0.02 e and 21.0 Å³; the perfect host's Ga +0.97 e and 14.6 Å³; the perfect host's P -0.97 e and 26.2 Å³", "elastic_dipole_eV": {"HSE06": [-0.4, -0.4, -0.4, 0.0, 0.0, 0.0], "DD-r²SCAN": [-0.3, -0.3, -0.3, 0.0, 0.0, 0.0], "r²SCAN": [-0.3, -0.3, -0.3, 0.0, 0.0, 0.0]}, "relaxation_volume_Å3": {"HSE06": -0.7, "DD-r²SCAN": -0.5, "r²SCAN": -0.6}, "slopes_of_the_formation_energy": {"meV_per_%_of_biaxial_strain": {"(0 0 1), (0 1 0), (1 0 0)": {"HSE06": 4, "DD-r²SCAN": 3, "r²SCAN": 4}}, "meV_per_%_of_strain_under_uniaxial_stress": {"[1 1 0], [1 -1 0], [1 0 -1], [0 1 1], [0 1 -1], [1 0 1]": {"HSE06": 2, "DD-r²SCAN": 2, "r²SCAN": 2}}}}, {"charge": -1, "net_spin_μB": 2, "structure_in_HSE06": {"point_group_within_0.04_Å": "mm2", "in_words": "One Pd has 4 P at 2.35 to 2.37 Å, and lies 0.15 Å from a site of Ga, which in the perfect crystal has 4 neighbours at a mean 2.37 Å. The largest moments, in μB, are 0.73 on Pd, 0.23 on P, 0.23 on P and 0.12 on P.", "nearest_atoms_Å": ["Pd 0.00 0.00 0.00", "P -1.44 -1.44 -1.17", "P 1.44 1.44 -1.17", "P 1.32 -1.32 1.47", "P -1.32 1.32 1.47"]}, "Bader_charges_and_volumes_in_HSE06": "Pd -0.05 e and 21.0 Å³", "elastic_dipole_eV": {"HSE06": [0.4, 0.4, -2.9, 0.0, 0.0, 4.0], "DD-r²SCAN": [0.5, 0.5, -2.8, 0.0, 0.0, 4.1], "r²SCAN": [0.4, 0.4, -2.8, 0.0, 0.0, 3.9]}, "relaxation_volume_Å3": {"HSE06": -1.3, "DD-r²SCAN": -1.0, "r²SCAN": -1.2}, "relaxation_volume_with_the_Fermi_level_at_the_conduction_band_Å3": {"HSE06": 1.9, "DD-r²SCAN": 1.8, "r²SCAN": 1.8}, "slopes_of_the_formation_energy": {"meV_per_%_of_biaxial_strain": {"(0 0 1)": {"HSE06": -32, "DD-r²SCAN": -34, "r²SCAN": -32}, "(0 1 0), (1 0 0)": {"HSE06": 29, "DD-r²SCAN": 27, "r²SCAN": 27}}, "meV_per_%_of_strain_under_uniaxial_stress": {"[1 1 0]": {"HSE06": -57, "DD-r²SCAN": -59, "r²SCAN": -56}, "[1 -1 0]": {"HSE06": 25, "DD-r²SCAN": 25, "r²SCAN": 25}, "[1 0 -1], [0 1 1], [0 1 -1], [1 0 1]": {"HSE06": 14, "DD-r²SCAN": 13, "r²SCAN": 13}}}}, {"charge": -2, "net_spin_μB": 1, "structure_in_HSE06": {"point_group_within_0.04_Å": "3m", "in_words": "One Pd has 4 P at 2.33 to 2.35 Å, and lies on a site of Ga, which in the perfect crystal has 4 neighbours at a mean 2.37 Å. The largest moments, in μB, are 0.43 on Pd and 0.18 on P.", "nearest_atoms_Å": ["Pd 0.00 0.00 0.00", "P 1.34 -1.34 1.35", "P 1.47 1.30 -1.30", "P -1.30 1.29 1.48", "P -1.30 -1.47 -1.30"]}, "Bader_charges_and_volumes_in_HSE06": "Pd -0.14 e and 21.2 Å³", "elastic_dipole_eV": {"HSE06": [-0.3, -0.3, -0.3, 2.4, -2.4, 2.4], "DD-r²SCAN": [-0.2, -0.2, -0.2, 2.4, -2.4, 2.4], "r²SCAN": [-0.3, -0.3, -0.3, 2.4, -2.4, 2.4]}, "relaxation_volume_Å3": {"HSE06": -0.5, "DD-r²SCAN": -0.3, "r²SCAN": -0.6}, "relaxation_volume_with_the_Fermi_level_at_the_conduction_band_Å3": {"HSE06": 5.9, "DD-r²SCAN": 5.4, "r²SCAN": 5.5}, "slopes_of_the_formation_energy": {"meV_per_%_of_biaxial_strain": {"(0 0 1), (0 1 0), (1 0 0)": {"HSE06": 3, "DD-r²SCAN": 2, "r²SCAN": 4}}, "meV_per_%_of_strain_under_uniaxial_stress": {"[1 1 0], [1 0 -1], [0 1 1]": {"HSE06": -23, "DD-r²SCAN": -24, "r²SCAN": -23}, "[1 -1 0], [0 1 -1], [1 0 1]": {"HSE06": 26, "DD-r²SCAN": 26, "r²SCAN": 26}}}}], "levels": [{"transition": "(0/-1)", "above_the_valence_band_eV": {"HSE06": 0.82, "DD-r²SCAN": 0.88, "r²SCAN": 0.67}, "growth_of_its_distance_from_the_valence_band_meV_per_GPa": {"HSE06": -4, "DD-r²SCAN": -3, "r²SCAN": -4}, "growth_of_its_distance_from_the_conduction_band_meV_per_GPa": {"HSE06": -16, "DD-r²SCAN": -14, "r²SCAN": -15}}, {"transition": "(-1/-2)", "above_the_valence_band_eV": {"HSE06": 1.42, "DD-r²SCAN": 1.48, "r²SCAN": 1.2}, "growth_of_its_distance_from_the_valence_band_meV_per_GPa": {"HSE06": 5, "DD-r²SCAN": 4, "r²SCAN": 4}, "growth_of_its_distance_from_the_conduction_band_meV_per_GPa": {"HSE06": -25, "DD-r²SCAN": -22, "r²SCAN": -23}}], "agreement_of_the_methods": "Each of the defect's volumes and slopes has 3 methods. Of the 13 that aren't close to zero, they agree on every sign, and their range is a median 5% of the largest size. They agree on the order of the charges' volumes.", "series_in_HSE06": {"hydrostatic_pressure": {"volume_change_%": [-1.5, 0.0, 1.5], "pressure_GPa": [1.36, 0.0, -1.27], "band_gap_eV": [2.246, 2.271, 2.295], "charge_0": {"change_in_formation_energy_meV": [-6, 0, 5], "mean_distance_from_Pd_to_its_4_nearest_P_Å": [2.353, 2.364, 2.376]}, "charge_-1": {"change_in_formation_energy_meV": [-11, 0, 9], "mean_distance_from_Pd_to_its_4_nearest_P_Å": [2.348, 2.36, 2.371]}, "charge_-2": {"change_in_formation_energy_meV": [-4, 0, 1], "mean_distance_from_Pd_to_its_4_nearest_P_Å": [2.336, 2.347, 2.358]}, "(0/-1)_above_the_valence_band_eV": [0.813, 0.818, 0.822], "(-1/-2)_above_the_valence_band_eV": [1.431, 1.424, 1.416]}, "biaxial_strain_on_(0 0 1)_unless_another_is_named": {"strain_%": [-2.0, -1.0, 0.0, 1.0, 2.0], "stress_GPa": [-3.21, -1.55, 0.0, 1.46, 2.82], "volume_change_per_unit_strain": 1.14, "band_gap_eV": [2.046, 2.16, 2.271, 2.114, 1.959], "rise_of_the_valence_top_beyond_its_mean_slope_meV": [81, 38, 0, 71, 139], "what_spin–orbit_coupling_would_add_to_that_rise_meV": [0, 0, 0, -18, -24], "charge_0": {"change_in_formation_energy_meV": [-18, -7, 0, 2, 1], "mean_distance_from_Pd_to_its_4_nearest_P_Å": [2.347, 2.356, 2.364, 2.373, 2.382]}, "charge_-1": {"plane": ["(0 1 0)", "(0 1 0)", null, "(0 0 1)", "(0 0 1)"], "change_in_formation_energy_meV": [-212, -86, 0, -105, -207], "mean_distance_from_Pd_to_its_4_nearest_P_Å": [2.34, 2.35, 2.36, 2.368, 2.377]}, "charge_-2": {"change_in_formation_energy_meV": [-238, -106, 0, -214, -422], "mean_distance_from_Pd_to_its_4_nearest_P_Å": [2.331, 2.339, 2.347, 2.354, 2.362]}, "(0/-1)_above_the_valence_band_eV": [0.625, 0.739, 0.818, 0.711, 0.611], "(-1/-2)_above_the_valence_band_eV": [1.397, 1.404, 1.424, 1.315, 1.209]}, "uniaxial_stress_along_[1 1 0]_unless_another_is_named": {"strain_%": [-1.0, 0.0, 1.0], "stress_GPa": [-1.5, 0.0, 1.44], "volume_change_per_unit_strain": 0.56, "band_gap_eV": [2.175, 2.271, 2.183], "rise_of_the_valence_top_beyond_its_mean_slope_meV": [60, 0, 34], "what_spin–orbit_coupling_would_add_to_that_rise_meV": [-17, 0, -6], "charge_0": {"change_in_formation_energy_meV": [-3, 0, 1], "mean_distance_from_Pd_to_its_4_nearest_P_Å": [2.36, 2.364, 2.368]}, "charge_-1": {"direction": ["[1 -1 0]", null, "[1 1 0]"], "change_in_formation_energy_meV": [-87, 0, -91], "mean_distance_from_Pd_to_its_4_nearest_P_Å": [2.356, 2.36, 2.364]}, "charge_-2": {"direction": ["[1 -1 0]", null, "[1 1 0]"], "change_in_formation_energy_meV": [-165, 0, -104], "mean_distance_from_Pd_to_its_4_nearest_P_Å": [2.342, 2.347, 2.35]}, "(0/-1)_above_the_valence_band_eV": [0.734, 0.818, 0.726], "(-1/-2)_above_the_valence_band_eV": [1.346, 1.424, 1.411]}}, "run_times": ["r²SCAN relaxation and search for lower states of the perfect supercell, in the DFT code (256 atoms): 176 s on 32 vCPUs (AMD EPYC).", "r²SCAN relaxation, in the DFT code, 4 runs (256 atoms): 239 to 824 s each on 16 vCPUs (AMD EPYC 9755, Intel Xeon 6975P-C).", "HSE06 relaxation and search for lower states of the perfect supercell, in the DFT code (256 atoms): 56 s on one H200.", "HSE06 relaxation, in the DFT code, 4 runs (256 atoms): 20 to 63 s each on one H100.", "HSE06 relaxation and search for lower states, in the DFT code, 4 runs (256 atoms): 57 to 116 s each on one H100.", "HSE06 relaxations and searches for lower states under strain of the perfect supercell, in the DFT code, 4 runs (256 atoms): 96 to 179 s each on one H200.", "HSE06 relaxations and searches for lower states under strain of the perfect supercell, in the DFT code (256 atoms): 179 s on one H100.", "HSE06 relaxations and searches for lower states under strain, in the DFT code, 3 runs (256 atoms): 423 to 684 s each on one H100.", "DD-r²SCAN relaxation and search for lower states of the perfect supercell, in the DFT code (256 atoms): 72 s on one H100.", "DD-r²SCAN relaxation and search for lower states, in the DFT code, 3 runs (256 atoms): 88 to 105 s each on one H100.", "r²SCAN relaxation and search for lower states, in the DFT code, 3 runs (256 atoms): 460 to 514 s each on 32 vCPUs (AMD EPYC 9755)."]}